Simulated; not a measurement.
{"formula": "Y2O2(SO4)", "space_group": "I-42m", "property": "phonon spectrum", "method": {"name": "harmonic phonons by finite displacements in r²SCAN", "program": "Our DFT code for the forces and phonopy 4.13 for the dynamical matrices, with our own scripts for the force constants, their interpolation and the sums", "known_error": "In our tests of r²SCAN, 11 of 136 crystals with a measured structure had an imaginary mode, and in 7 crystals whose lowest mode was at 20i to 73i cm⁻¹, VASP's lay within 9 cm⁻¹ of it. Those tests had phonopy's usual interpolation, and not this one, which hasn't been tested against measurement. It's least sure for the softest sound waves, which it can make too stiff or too soft, above all in layers, chains or molecules."}, "notes": ["The force constants are from frozen waves at 14 distinct wavevectors, on a superlattice that is at least 22 Å across.", "The LO–TO splitting is from Born charges and ε∞ found by perturbation theory in our DFT code with r²SCAN.", "The optical frequencies at Γ are without the shift of the longitudinal modes.", "The zone's boundary is listed only where a wave doubles the cell.", "A negative frequency is an imaginary one.", "Wavevectors q are in the reciprocal axes of the conventional cell.", "The remaining notes are on the crystal's structure and ground state.", "The gap in r²SCAN is typically 20 to 30% too narrow, by our tests."], "caution": "Some of these results are doubtful; see the notes after them.", "structure": {"cell": {"a": 4.005, "c": 14.234}, "sites": [["Y", "4e", 0, 0, 0.3239], ["S", "2a", 0, 0, 0], ["O", "4d", 0, 0.5, 0.25], ["O", "8i", 0.2092, 0.2092, 0.0613]], "relaxed_in": "r²SCAN", "starting_structure": "a guess, made by putting other elements into another crystal's structure, and relaxing or resizing it with learned potentials"}, "values": {"has_imaginary_modes": true, "most_imaginary_frequency_cm-1": -61, "most_imaginary_at": "q = (1/2, 0, 1/2)", "highest_frequency_cm-1": 1278, "optical_frequencies_at_gamma_cm-1": [78, 78, 146, 146, 187, 187, 212, 230, 264, 347, 358, 358, 464, 467, 480, 498, 498, 591, 591, 622, 1066, 1101, 1101, 1189], "highest_longitudinal_frequency_at_gamma_cm-1": 1278, "frequencies_at_zone_boundary_cm-1": {"q = (1/2, 0, 1/2)": [-61, 109, 118, 125, 145, 164, 170, 189, 202, 221, 252, 257, 374, 384, 427, 434, 434, 463, 518, 523, 594, 619, 622, 1063, 1123, 1147, 1184], "q = (0, 0, 1)": [-8, -8, 79, 79, 150, 156, 156, 164, 179, 179, 213, 313, 358, 358, 359, 462, 480, 498, 498, 555, 591, 591, 621, 1066, 1101, 1101, 1278], "q = (1/2, 1/2, 0)": [49, 57, 70, 151, 154, 164, 185, 206, 236, 240, 274, 285, 326, 327, 341, 348, 374, 438, 583, 585, 619, 622, 623, 1064, 1144, 1144, 1152]}, "dispersion_cm-1": {"(ζ, 0, 0)": {"ζ = 0": [0, 0, 0, 78, 94, 146, 148, 187, 201, 212, 230, 264, 347, 358, 464, 467, 480, 497, 498, 519, 591, 601, 622, 1066, 1101, 1180, 1189], "ζ = 1/2*": [-62, 106, 121, 127, 149, 158, 171, 188, 210, 214, 247, 262, 376, 382, 427, 434, 434, 463, 516, 525, 594, 620, 621, 1063, 1123, 1147, 1183], "ζ = 1": [-8, -8, 79, 79, 150, 156, 156, 164, 179, 179, 213, 313, 358, 358, 359, 462, 480, 498, 498, 555, 591, 591, 621, 1066, 1101, 1101, 1278]}, "(ζ, ζ, 0)": {"ζ = 0": [0, 0, 0, 78, 94, 146, 148, 187, 201, 212, 230, 264, 347, 358, 464, 467, 480, 497, 498, 519, 591, 601, 622, 1066, 1101, 1180, 1189], "ζ = 1/4*": [65, 86, 114, 115, 140, 161, 183, 183, 191, 213, 244, 264, 327, 362, 407, 423, 430, 453, 547, 562, 608, 617, 618, 1063, 1121, 1159, 1176], "ζ = 1/2": [49, 57, 70, 151, 154, 164, 185, 206, 236, 240, 274, 285, 326, 327, 341, 348, 374, 438, 583, 585, 619, 622, 623, 1064, 1144, 1144, 1152]}, "(0, 0, ζ)": {"ζ = 0": [0, 0, 0, 78, 78, 146, 146, 187, 187, 230, 264, 279, 347, 358, 358, 464, 480, 498, 498, 554, 591, 591, 622, 1066, 1101, 1101, 1278], "ζ = 1/2*": [0, 0, 78, 78, 81, 150, 150, 184, 184, 221, 223, 301, 353, 358, 358, 463, 480, 498, 498, 555, 591, 591, 621, 1066, 1101, 1101, 1278], "ζ = 1": [-8, -8, 79, 79, 150, 156, 156, 164, 179, 179, 213, 313, 358, 358, 359, 462, 480, 498, 498, 555, 591, 591, 621, 1066, 1101, 1101, 1278]}}, "density_of_states": {"bin_width_cm-1": 100, "percent_of_modes": [8, 22, 14, 11, 12, 9, 9, 0, 0, 0, 4, 11, 1], "percent_imaginary": 1.0}, "mean_frequency_cm-1": null, "zero_point_energy_meV_per_atom": null, "vibrational_entropy_J_per_K_mol_atoms": null, "isochoric_heat_capacity_J_per_K_mol_atoms": null}, "ground_state": {"method": "r²SCAN", "program": "our DFT code", "energy_above_hull_meV_per_atom": 61, "magnetic_order": "none"}, "notes_on_the_results": {"notes": ["For the interpolation, each force constant, apart from the dipoles' part, which is summed by Ewald's method, is shared among its pair's periodic images, with weights that fall as the seventh power of their distance, and the shares are then adjusted to meet Born and Huang's conditions of rotational invariance and zero stress. That leaves the modes at the superlattice's own wavevectors as they were calculated.", "There are imaginary modes at 5 of the 14 wavevectors that were calculated. The lowest calculated mode is 61i cm⁻¹ at q = (1/2, 0, 1/2). It has 89% of its kinetic energy on O and 11% on S. O moves furthest. So the crystal would distort at 0 K, unless zero-point motion prevents it. Heat can make such a structure stable, which harmonic phonons can't show.", "The sums over the modes don't count as values, since they need every mode to be real. With every imaginary mode, which is 1.0% of all, taken as a real one of the same size, the sums over the zone give a mean frequency of 437 cm⁻¹, a zero-point energy of 81.4 meV per atom, and at 298 K an entropy of 19.4 and a heat capacity of 17.5 J/(K·mol of atoms). The lowest gap in the spectrum runs from 313 to 325 cm⁻¹.", "The dispersion's lines are in the reciprocal axes of the conventional cell, and run from Γ up to the wave that doubles the primitive cell. A point with * is interpolated, which is least sure for the lowest branches, and can make a real mode imaginary, or an imaginary one real. At ζ = 0 the longitudinal modes have their shift for that direction.", "The remaining notes are on the crystal's structure and ground state.", "The crystal lies 61 meV per atom above another structure of this formula, one built by analogy with a form of La₂SO₆, in space group C2/c."]}, "run_times": {"this_property": ["Our DFT code, r²SCAN single point, 70 runs: from 8 s (9 atoms, 72 k-points) to 53 s (27 atoms, 24 k-points) on 4 vCPUs (Intel Xeon), summing to 36 min.", "Our DFT code, r²SCAN single point, 100 runs (54 atoms, 12 k-points): 7 to 60 s each on 16 vCPUs, summing to 37 min.", "Our DFT code, r²SCAN DFPT permittivity and Born charges with their ground state (9 atoms, 72 k-points, further k-points of its own for the field's response): 12 s on 4 vCPUs (Intel Xeon).", "phonopy, phonon spectrum and thermal properties from given force constants (9 atoms): 3 s on 4 vCPUs (AMD EPYC).", "phonopy, phonon spectrum and thermal properties from given force constants (9 atoms): 23 s on 1 vCPU (Intel Xeon).", "phonopy, phonon density of states from given force constants (9 atoms): 9 s on 1 vCPU (Intel Xeon).", "phonopy, phonon dispersion from given force constants (9 atoms): 1 s on 1 vCPU (Intel Xeon).", "Together these used 12 vCPU-hours."]}}